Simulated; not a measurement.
{"material": "P-62m SrP(10-10) on Pnma GdScO₃(001)", "family": "junctions of semiconductors and insulators", "design": {"substrate": "GdScO3", "film": "SrP", "fit": 1}, "method": "One abrupt interface between two stoichiometric slabs in vacuum, at 0 K, with the film strained to the substrate. Indices are on the axes of each space group's standard setting. Each crystal was relaxed beforehand in r²SCAN+rVV10 in VASP. The learned potential PET-MAD ranked its faces and endings, and with D3 chose the arrangement, and but for magnetic metals and some other magnets set the film's thinning and inner displacements and each slab's far face, which DFT holds as they are. r²SCAN+rVV10 in our DFT code (PAW, 480 eV, dipole correction) relaxed up to 6 Å on each side of the interface, and the same atoms of each slab alone, for up to three pairs of endings. The values are those of the pair with the highest work of separation less the cost of its two cuts, which is the potential's less what the bare slabs gain in DFT. That pair's bare substrate is then looked up in a table, made once beforehand, of the slabs that this library's calculations relaxed for the same cut of that face. The lowest in the same cell and on the same k-mesh is taken, unless one on another mesh, or in a smaller cell that tiles this one, is clearly lower. Any with more paired anions is passed over. The table's slab is run as it stands, in this cell and on this k-mesh, and here it's 0.08 J/m² lower than the search's own. So the work of separation, the substrate's bare levels and the dipole are that slab's. The bare film is the search's own, and may not be its lowest. The field that carries the joined cell's band edges to the interface is still fitted with the search's own slab. Band edges are those of the unstrained bulk crystals in HSE06, plus any spin–orbit shift, lined up by the atoms' potentials in each slab's middle, and followed to the interface along any field there. The spin–orbit shifts of GdScO₃ and SrP are from r²SCAN in VASP.", "check_against_measurements": {"summary": "The valence offsets were compared with published measurements on 103 pairs, whatever face was measured, and the conduction offsets on 40, many of them derived from measured gaps. They were 0.91 and 0.93 eV off (root mean square). Half of the valence offsets were within 0.38 eV, but 19 missed by over 1 eV, and the worst by 3.9 eV. Sorted afterwards, those with a face that is said to be made neutral by a partly filled plane, or with a warning of a field, did no better than predicting no change, and those with a gap of over 6 eV were about 1.2 eV off. The work and the dipole are unchecked. About a fifth of the library was added after this comparison: most of its magnets, ordered alloys and semimetals, every crystal of over 24 atoms, and those with Pr, Nd or a noble gas.", "properties": {"valence offset": {"bar": "missed, with a mean error in a change of 0.92 eV, against a bar of 0.35 and 1.76 for predicting no change", "least_change_taken_as_resolved": "0.95 eV"}, "conduction offset": {"bar": "missed, with a mean error in a change of 0.70 eV, against a bar of 0.35 and 1.42 for predicting no change", "least_change_taken_as_resolved": "0.95 eV"}}}, "known_limit": "Where our DFT code holds a lanthanide's 4f shell in the core, it uses pslibrary's PAW files with an added f projector. That projector was set by agreement with VASP, so a repeat in VASP isn't wholly independent.", "warnings": ["The 4f electrons of Gd are held in the core, as for a trivalent atom, by pslibrary's PAW files with an added f projector that was set by agreement with VASP.", "Nothing tests how far the two crystals would react in time, or whether this interface could be grown. Other faces, endings or oxygen contents can give very different values."], "caution": "Some of these results are doubtful; see the notes after them.", "substrate": {"formula": "GdScO3", "space_group": "Pnma", "lattice_lengths_A": [5.74, 7.91, 5.451], "face": "(001)", "cells_in_the_ending": 1, "outer_planes_before_relaxing": "O₂, O at 0.4 Å, Gd₂Sc₂ at 1.0 Å, O at 1.7 Å", "on_the_relaxed_bare_face": "each element's outermost atom lies at a depth of 0.0 Å for O, 0.5 Å for Gd and 0.8 Å for Sc", "hse06_gap_eV": 6.28, "r2scan_rvv10_gap_without_spin_orbit_coupling_eV": 5.03, "spin_orbit_coupling_included": true, "bare_ionisation_energy_eV": 6.42, "bare_electron_affinity_eV": 0.15}, "film": {"formula": "SrP", "space_group": "P-62m", "lattice_lengths_A": [8.055, 8.055, 6.027], "face": "(10-10)", "cells_in_the_ending": 1, "outer_planes_before_relaxing": "SrP₂, Sr at 0.4 Å, Sr₂P₂ at 2.5 Å", "on_the_relaxed_bare_face": "each element's outermost atom lies at a depth of 0.0 Å for Sr and 0.2 Å for P", "note": "The lattice lengths are the unstrained crystal's, and the bare levels the strained film's.", "hse06_gap_eV": 1.14, "r2scan_rvv10_gap_without_spin_orbit_coupling_eV": 0.73, "spin_orbit_coupling_included": true, "bare_ionisation_energy_eV": 3.21, "bare_electron_affinity_eV": 2.07}, "fit": "1 cell of SrP(10-10) on 1 of GdScO₃(001), with [0001] along [100], in 45.4 Å² and 118 atoms; the film is strained by −1.8% and −4.8% in the plane and +2.5% along its normal", "values": {"valence_offset_eV": 3.44, "conduction_offset_eV": -1.7, "work_of_separation_J_per_m2": 1.49, "shortest_distance_across_A": 2.47, "interface_dipole_eV": 0.23, "alignment": "straddling (type I), with the lower conduction edge in SrP and the higher valence edge in SrP"}, "standard_errors": {}, "definitions": {"valence_offset_eV": "The film's valence edge less the substrate's.", "conduction_offset_eV": "The film's conduction edge less the substrate's.", "work_of_separation_J_per_m2": "The energy to part the interface into two relaxed slabs, with the film still strained.", "shortest_distance_across_A": "The shortest distance between an atom of the substrate and one of the film.", "interface_dipole_eV": "How far joining raises the film's levels against the substrate's, from where a common vacuum level puts them."}, "search": ["the learned potential PET-MAD, with D3's dispersion, relaxed 32 placings, and has a work of separation of 1.66 J/m² for this one, against its own bare slabs", "GdScO₃ ends, before relaxing and in one cell of its face, in O₂, O at 0.4 Å, Gd₂Sc₂ at 1.0 Å, O at 1.7 Å", "SrP ends, before relaxing and in one cell of its face, in SrP₂, Sr at 0.4 Å, Sr₂P₂ at 2.5 Å", "the potential has no spin, and was given Y in place of Gd"], "other_endings": [], "bonding": "shortest distance across 2.47 Å (Sr–O, the film's atom first); contacts within 1.17 times their covalent radii and 0.7 Å of both atoms' shortest: Sr–O 8.8 per nm² at 2.47–2.57 Å, P–Gd 4.4 per nm² at 2.90–2.97 Å, P–Sc 2.2 per nm² at 2.99 Å", "structure": {"cell_A": [[5.74, 0.0, 0.0], [0.0, 7.91, 0.0], [0.0, 0.0, 60.48]], "symbols": "O O O Gd Sc Sc Gd O O O O O O Gd Sc Sc Gd O O O O O O Gd Sc Sc Gd O O O O O O Gd Sc Sc Gd O O O O O O Gd Sc Sc Gd O O O O O O Gd Sc Sc Gd O O O O O O Gd Sc Sc Gd O O O Sr P P Sr Sr Sr P P Sr P P Sr Sr P P Sr Sr Sr P P Sr P P Sr Sr P P Sr Sr Sr P P Sr P P Sr Sr P P Sr Sr Sr P P Sr P P Sr", "substrate_atoms": 70, "positions_from_the_learned_potential_A": [[2.09, 3.77, 7.11], [2.09, 0.19, 7.11], [0.33, 5.93, 7.37], [3.09, 1.98, 7.84], [0.23, 7.87, 7.89], [0.22, 4.0, 7.88], [2.61, 5.93, 7.89], [5.37, 1.98, 8.16], [4.08, 4.5, 8.95], [4.08, 7.36, 8.95], [1.09, 4.39, 9.64], [1.09, 7.46, 9.64], [2.53, 1.98, 9.91], [5.37, 5.93, 10.42], [2.91, 7.89, 10.58], [2.91, 3.97, 10.58], [0.37, 1.98, 10.69], [3.21, 5.93, 11.29], [4.62, 3.38, 11.62], [4.62, 0.58, 11.62], [1.76, 3.44, 12.24], [1.76, 0.51, 12.24], [0.3, 5.93, 12.6], [3.23, 1.98, 13.18], [0.0, 0.0, 13.28], [0.0, 3.95, 13.28], [2.51, 5.93, 13.38], [5.44, 1.98, 13.96], [3.98, 4.47, 14.32], [3.98, 7.4, 14.32], [1.11, 4.47, 14.96], [1.11, 7.4, 14.96], [2.57, 1.98, 15.33], [5.38, 5.93, 15.91], [2.87, 0.0, 16.01], [2.87, 3.95, 16.01], [0.36, 1.98, 16.1], [3.17, 5.93, 16.69], [4.63, 3.44, 17.05], [4.63, 0.51, 17.05], [1.76, 3.44, 17.69], [1.76, 0.51, 17.69], [0.3, 5.93, 18.05], [3.23, 1.98, 18.63], [0.0, 0.0, 18.73], [0.0, 3.95, 18.73], [2.51, 5.93, 18.83], [5.44, 1.98, 19.41], [3.98, 4.47, 19.77], [3.98, 7.4, 19.77], [1.12, 4.53, 20.4], [1.18, 7.36, 20.39], [2.55, 1.96, 20.75], [5.36, 6.01, 21.29], [2.91, 0.0, 21.44], [2.82, 3.97, 21.46], [0.32, 1.96, 21.49], [3.18, 5.91, 22.22], [4.46, 3.14, 22.67], [4.93, 0.21, 22.25], [1.46, 3.39, 22.91], [1.87, 0.48, 23.19], [5.54, 5.88, 23.7], [2.84, 2.23, 24.2], [0.17, 7.81, 24.04], [5.66, 3.9, 24.21], [3.33, 6.26, 24.49], [1.0, 2.71, 25.5], [3.78, 4.07, 25.16], [4.25, 0.57, 24.88], [5.21, 5.1, 53.37], [1.23, 2.84, 53.16], [3.44, 2.84, 53.15], [2.34, 0.19, 53.12], [2.33, 4.32, 50.83], [5.21, 1.72, 50.89], [0.59, 6.78, 50.97], [4.08, 6.78, 50.97], [2.33, 0.07, 48.68], [1.2, 2.83, 48.5], [3.47, 2.83, 48.5], [5.21, 5.39, 48.33], [5.2, 1.44, 46.29], [1.2, 6.79, 46.13], [3.47, 6.79, 46.13], [2.33, 4.03, 45.94], [2.33, 0.34, 43.74], [5.2, 5.65, 43.74], [0.58, 2.82, 43.74], [4.09, 2.81, 43.74], [2.33, 4.02, 41.53], [1.2, 6.79, 41.35], [3.47, 6.79, 41.35], [5.21, 1.44, 41.18], [5.2, 5.39, 39.14], [1.2, 2.84, 38.98], [3.47, 2.83, 38.98], [2.33, 0.07, 38.8], [2.33, 4.3, 36.59], [5.2, 1.7, 36.59], [0.58, 6.77, 36.59], [4.09, 6.76, 36.59], [2.33, 0.07, 34.38], [1.2, 2.83, 34.2], [3.47, 2.83, 34.2], [5.21, 5.39, 34.04], [5.2, 1.44, 31.99], [1.2, 6.79, 31.83], [3.47, 6.79, 31.83], [2.34, 4.03, 31.66], [2.32, 0.36, 29.47], [5.22, 5.64, 29.41], [0.58, 2.83, 29.5], [4.07, 2.82, 29.46], [2.31, 4.01, 27.2], [1.31, 6.81, 26.64], [3.46, 6.72, 27.33], [5.25, 1.37, 26.98]], "relaxed_positions_A": [[2.09, 3.77, 7.11], [2.09, 0.19, 7.11], [0.33, 5.93, 7.37], [3.09, 1.98, 7.84], [0.23, 7.87, 7.89], [0.22, 4.0, 7.88], [2.61, 5.93, 7.89], [5.37, 1.98, 8.16], [4.08, 4.5, 8.95], [4.08, 7.36, 8.95], [1.09, 4.39, 9.64], [1.09, 7.46, 9.64], [2.53, 1.98, 9.91], [5.37, 5.93, 10.42], [2.91, 7.89, 10.58], [2.91, 3.97, 10.58], [0.37, 1.98, 10.69], [3.21, 5.93, 11.29], [4.62, 3.38, 11.62], [4.62, 0.58, 11.62], [1.76, 3.44, 12.24], [1.76, 0.51, 12.24], [0.3, 5.93, 12.6], [3.23, 1.98, 13.18], [0.0, 0.0, 13.28], [0.0, 3.95, 13.28], [2.51, 5.93, 13.38], [5.44, 1.98, 13.96], [3.98, 4.47, 14.32], [3.98, 7.4, 14.32], [1.11, 4.47, 14.96], [1.11, 7.4, 14.96], [2.57, 1.98, 15.33], [5.38, 5.93, 15.91], [2.87, 0.0, 16.01], [2.87, 3.95, 16.01], [0.36, 1.98, 16.1], [3.17, 5.93, 16.69], [4.63, 3.44, 17.05], [4.63, 0.51, 17.05], [1.76, 3.44, 17.69], [1.76, 0.51, 17.69], [0.3, 5.93, 18.05], [3.23, 1.98, 18.63], [0.0, 0.0, 18.73], [0.0, 3.95, 18.73], [2.51, 5.93, 18.83], [5.44, 1.98, 19.41], [3.98, 4.47, 19.77], [3.98, 7.4, 19.77], [1.13, 4.51, 20.37], [1.17, 7.4, 20.39], [2.58, 1.96, 20.79], [5.37, 5.98, 21.35], [2.92, 0.0, 21.46], [2.82, 3.97, 21.48], [0.32, 1.96, 21.52], [3.15, 5.91, 22.19], [4.46, 3.2, 22.69], [4.88, 0.22, 22.31], [1.45, 3.45, 22.93], [1.86, 0.45, 23.21], [5.54, 5.91, 23.73], [2.83, 2.25, 24.25], [0.16, 7.82, 24.1], [5.63, 3.94, 24.26], [3.26, 6.33, 24.53], [0.97, 2.7, 25.51], [3.77, 4.1, 25.2], [4.23, 0.56, 24.95], [5.19, 5.1, 53.44], [1.21, 2.84, 53.23], [3.42, 2.84, 53.22], [2.32, 0.19, 53.19], [2.32, 4.33, 50.89], [5.19, 1.72, 50.95], [0.57, 6.79, 51.03], [4.07, 6.78, 51.03], [2.32, 0.07, 48.75], [1.18, 2.84, 48.57], [3.46, 2.84, 48.56], [5.19, 5.4, 48.4], [5.19, 1.44, 46.36], [1.18, 6.8, 46.19], [3.46, 6.79, 46.19], [2.32, 4.03, 46.01], [2.32, 0.35, 43.8], [5.19, 5.66, 43.8], [0.56, 2.82, 43.8], [4.07, 2.81, 43.8], [2.32, 4.03, 41.6], [1.18, 6.79, 41.42], [3.46, 6.79, 41.42], [5.19, 1.44, 41.25], [5.19, 5.4, 39.21], [1.18, 2.84, 39.04], [3.46, 2.84, 39.04], [2.32, 0.08, 38.86], [2.32, 4.3, 36.65], [5.19, 1.7, 36.65], [0.56, 6.78, 36.65], [4.07, 6.77, 36.65], [2.32, 0.07, 34.45], [1.18, 2.84, 34.27], [3.46, 2.84, 34.27], [5.19, 5.4, 34.1], [5.19, 1.44, 32.06], [1.18, 6.8, 31.89], [3.46, 6.79, 31.89], [2.32, 4.04, 31.71], [2.3, 0.38, 29.55], [5.19, 5.66, 29.48], [0.55, 2.84, 29.55], [4.06, 2.83, 29.5], [2.29, 4.03, 27.26], [1.29, 6.83, 26.69], [3.43, 6.73, 27.4], [5.22, 1.38, 27.05]], "largest_force_eV_per_A": 0.025}, "notes_on_the_results": {"warnings": ["Alone, the slab of SrP has states deep in its gap, as a face that isn't fully reconstructed does. Its bare levels, the dipole and the work may therefore be far from a real surface's, and so may the line-up where the crystals hardly bond.", "The joined cell has next to no gap in r²SCAN, so the offsets depend on how the states there are filled.", "The joined cell has rearranged, moving an atom of O in GdScO₃ by 1.6 Å, and another search could end elsewhere.", "The method joins the film to the table's slab again only where under 0.5 J/m² of work is left, so this joined cell is the search's own, and may not be the lowest. A lower one would have a higher work, and could have another line-up and dipole.", "The comparison with measurements had each search's own bare slabs and joined cell, so it doesn't test a work that is found this way."]}, "run_times": ["structure search with the learned potential PET-MAD and D3 (118 atoms): 259 s on 16 vCPUs (Intel Xeon).", "r²SCAN+rVV10 potentials and edges of a bulk crystal in our DFT code (20 atoms): 10 s on 16 vCPUs (AMD EPYC).", "HSE06 band edges of a bulk crystal in our DFT code (20 atoms): 62 s on 60 vCPUs (AMD EPYC).", "r²SCAN+rVV10 potentials and edges of a bulk crystal in our DFT code (12 atoms): 7 s on 16 vCPUs (AMD EPYC).", "HSE06 band edges of a bulk crystal in our DFT code (12 atoms): 15 s on 16 vCPUs (AMD EPYC).", "r²SCAN+rVV10 relaxation of a slab in our DFT code, 2 runs (70 to 118 atoms): 356 to 1,063 s each on 16 vCPUs (AMD EPYC, Intel Xeon).", "r²SCAN+rVV10 single point of a slab in our DFT code, 2 runs (70 to 118 atoms): 187 to 1,172 s each on 16 vCPUs (Intel Xeon).", "r²SCAN+rVV10 relaxation of a slab in our DFT code (48 atoms): 53 s on 16 vCPUs (Intel Xeon).", "r²SCAN+rVV10 single point of a slab in our DFT code (48 atoms): 76 s on 16 vCPUs (Intel Xeon).", "r²SCAN+rVV10 single point of the table's slab in our DFT code (70 atoms): 303 s on 16 vCPUs (AMD EPYC).", "HSE06 band edges of GdScO₃, at listed points and over the zone, in our DFT code (20 atoms): 14 s on 16 vCPUs (AMD EPYC).", "HSE06 band edges of SrP, at listed points and over the zone, in our DFT code (12 atoms): 17 s on 16 vCPUs (Intel Xeon)."]}